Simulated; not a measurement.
{"formula": "HgAs2S4", "space_group": "C2/m", "property": "Bader charges", "method": {"name": "r²SCAN+rVV10, with Bader's analysis of the density", "program": "our DFT code", "known_error": "In our tests on over 100 crystals, our DFT code's and VASP's mean charges of an element differed by 0.01 e in the median, and by about 0.3 e at most, in perchlorates, where our DFT code's match a calculation with all the electrons."}, "notes": ["Sites are numbered by element in the order of the structure's list, and are given only where an element's atoms differ by 0.05 e or more.", "A Bader charge is not an oxidation state: in a salt it's usually smaller, and in an alloy it also counts how the atoms share the space.", "Our own script averages the atoms' charges, and gives any maximum of the density on a bond between two like atoms of a non-metal or metalloid to those atoms.", "The values leave out spin–orbit coupling.", "The remaining notes are on the crystal's structure and ground state.", "The gap in r²SCAN+rVV10 is typically 20 to 30% too narrow, by our tests."], "values": {"mean_charges_e": {"Hg": 0.57, "As": 0.92, "S": -0.6}, "charges_of_unlike_sites_e": {"S1": -0.56, "S2": -0.56, "S3": -0.65, "S4": -0.64}, "mean_basin_volumes_Å3": {"Hg": 23.4, "As": 17.7, "S": 24.7}}, "structure": {"cell": {"a": 14.369, "b": 3.712, "c": 13.481, "beta": 118.66}, "sites": [["Hg", "2a", 0, 0, 0], ["Hg", "2c", 0, 0, 0.5], ["As", "4i", 0.2374, 0, 0.3805], ["As", "4i", 0.3468, 0, 0.1217], ["S", "4i", 0.0149, 0, 0.8322], ["S", "4i", 0.1657, 0, 0.6658], ["S", "4i", 0.3018, 0, 0.9361], ["S", "4i", 0.3609, 0, 0.5658]], "relaxed_in": "r²SCAN+rVV10", "starting_structure": "a guess, made by putting other elements into another crystal's structure, and relaxing or resizing it with learned potentials"}, "ground_state": {"method": "r²SCAN+rVV10", "program": "our DFT code", "energy_above_hull_meV_per_atom": 59, "magnetic_order": "none"}, "run_times": {"this_property": ["Our DFT code, r²SCAN+rVV10 single point with Bader charges (14 atoms, 144 k-points): 20 s on 16 vCPUs (Intel Xeon)."]}}